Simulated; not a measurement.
{"material": "R-3m SrCN₂(01-12) on Ia-3 La₂O₃(110)", "family": "junctions of semiconductors and insulators", "design": {"substrate": "La2O3 Ia-3", "film": "SrCN2", "fit": 1}, "method": "One abrupt interface between two stoichiometric slabs in vacuum, at 0 K, with the film strained to the substrate. Indices are on the axes of each space group's standard setting. Each crystal was relaxed beforehand in r²SCAN+rVV10 in VASP. The learned potential PET-MAD ranked its faces and endings, and with D3 chose the arrangement, and but for magnetic metals and some other magnets set the film's thinning and inner displacements and each slab's far face, which DFT holds as they are. r²SCAN+rVV10 in our DFT code (PAW, 480 eV, dipole correction) relaxed up to 6 Å on each side of the interface, and the same atoms of each slab alone, for up to three pairs of endings. The values are those of the pair with the highest work of separation less the cost of its two cuts, which is the potential's less what the bare slabs gain in DFT. Band edges are those of the unstrained bulk crystals in HSE06, plus any spin–orbit shift from r²SCAN in VASP, lined up by the atoms' potentials in each slab's middle, and followed to the interface along any field there.", "check_against_measurements": {"summary": "The valence offsets were compared with published measurements on 103 pairs, whatever face was measured, and the conduction offsets on 40, many of them derived from measured gaps. They were 0.91 and 0.93 eV off (root mean square). Half of the valence offsets were within 0.38 eV, but 19 missed by over 1 eV, and the worst by 3.9 eV. Sorted afterwards, those with a face that is said to be made neutral by a partly filled plane, or with a warning of a field, did no better than predicting no change, and those with a gap of over 6 eV were about 1.2 eV off. The work and the dipole are unchecked. About a fifth of the library was added after this comparison: most of its magnets, ordered alloys and semimetals, every crystal of over 24 atoms, and those with Pr, Nd or a noble gas.", "properties": {"valence offset": {"bar": "missed, with a mean error in a change of 0.92 eV, against a bar of 0.35 and 1.76 for predicting no change", "least_change_taken_as_resolved": "0.95 eV"}, "conduction offset": {"bar": "missed, with a mean error in a change of 0.70 eV, against a bar of 0.35 and 1.42 for predicting no change", "least_change_taken_as_resolved": "0.95 eV"}}}, "known_limit": "Our DFT code often warns that a k-mesh, which is shifted off Γ, lacks the crystal's symmetry. For 107 bulk crystals with that warning, the HSE06 gaps were within 0.1 eV of VASP's. Its effect on the slabs is untested.", "warnings": ["Only those faces of La₂O₃ that have small cells were tried, so it may have one of lower energy.", "Nothing tests how far the two crystals would react in time, or whether this interface could be grown. Other faces, endings or oxygen contents can give very different values."], "substrate": {"formula": "La2O3", "space_group": "Ia-3", "lattice_lengths_A": [11.335, 11.335, 11.335], "face": "(110)", "cells_in_the_ending": 1, "outer_planes_before_relaxing": "La₃O₄, LaO₂ at 0.4 Å, LaO₃ at 2.0 Å, La₃O₃ at 2.4 Å", "on_the_relaxed_bare_face": "each element's outermost atom lies at a depth of 0.0 Å for La and 0.0 Å for O", "hse06_gap_eV": 4.91, "r2scan_rvv10_gap_without_spin_orbit_coupling_eV": 3.78, "spin_orbit_coupling_included": true, "bare_ionisation_energy_eV": 5.04, "bare_electron_affinity_eV": 0.13}, "film": {"formula": "SrCN2", "space_group": "R-3m", "lattice_lengths_A": [3.952, 3.952, 15.122], "face": "(01-12)", "cells_in_the_ending": 1, "outer_planes_before_relaxing": "N, SrC at 0.5 Å, N at 1.0 Å", "on_the_relaxed_bare_face": "each element's outermost atom lies at a depth of 0.0 Å for N, 0.2 Å for C and 0.3 Å for Sr", "note": "The lattice lengths are the unstrained crystal's, and the bare levels the strained film's.", "hse06_gap_eV": 4.41, "r2scan_rvv10_gap_without_spin_orbit_coupling_eV": 3.46, "spin_orbit_coupling_included": true, "bare_ionisation_energy_eV": 4.99, "bare_electron_affinity_eV": 0.59}, "fit": "4 cells of SrCN₂(01-12) on 1 of La₂O₃(110), with [4-1-3-1] along [1-1-1], in 90.8 Å² and 196 atoms; the film is strained by +2.4% and +1.4% in the plane and −1.7% along its normal", "values": {"valence_offset_eV": 1.11, "conduction_offset_eV": 0.61, "work_of_separation_J_per_m2": 1.25, "shortest_distance_across_A": 2.48, "interface_dipole_eV": 1.06, "alignment": "staggered (type II), with the lower conduction edge in La₂O₃ and the higher valence edge in SrCN₂"}, "standard_errors": {}, "definitions": {"valence_offset_eV": "The film's valence edge less the substrate's.", "conduction_offset_eV": "The film's conduction edge less the substrate's.", "work_of_separation_J_per_m2": "The energy to part the interface into two relaxed slabs, with the film still strained.", "shortest_distance_across_A": "The shortest distance between an atom of the substrate and one of the film.", "interface_dipole_eV": "How far joining raises the film's levels against the substrate's, from where a common vacuum level puts them."}, "search": ["the learned potential PET-MAD, with D3's dispersion, relaxed 64 placings of 2 pairs of endings, and has a work of separation of 1.23 J/m² for this one", "La₂O₃ ends, before relaxing and in one cell of its face, in La₃O₄, LaO₂ at 0.4 Å, LaO₃ at 2.0 Å, La₃O₃ at 2.4 Å", "SrCN₂ ends, before relaxing and in one cell of its face, in N, SrC at 0.5 Å, N at 1.0 Å"], "other_endings": ["in the same DFT with La₂O₃ ending in LaO₃, La₃O₃ at 0.4 Å, La₃O₄ at 2.2 Å, LaO₂ at 2.5 Å, which ranks 0.05 J/m² behind: valence offset +1.13 eV, conduction offset +0.63 eV, dipole +0.96 eV and work of separation 1.20 J/m², with a bare ionisation energy of 5.17 eV for La₂O₃ and Sr–O nearest across (its joined cell's furthest atom, of N, moved 0.75 Å)"], "bonding": "shortest distance across 2.48 Å (Sr–O, the film's atom first); contacts within 1.17 times their covalent radii and 0.7 Å of both atoms' shortest: Sr–O 6.6 per nm² at 2.48–2.74 Å, C–La 4.4 per nm² at 2.65–2.78 Å, N–La 8.8 per nm² at 2.67–3.21 Å", "structure": {"cell_A": [[9.816, 0.0, 0.0], [-3.272, 9.255, 0.0], [0.0, 0.0, 50.4]], "symbols": "O La O O La La O O La O La O O O La La O O O La O La O O La La O O La O La O O O La La O O O La O La O O La La O O La O La O O O La La O O O La O La O O La La O O La O La O O O La La O O O La O La O O La La O O La O La O O O La La O O O La N Sr C N N Sr C N N Sr C N N Sr C N N Sr C N N Sr C N N Sr C N N Sr C N N Sr C N N Sr C N N Sr C N N Sr C N N Sr C N N Sr C N N Sr C N N Sr C N N Sr C N N Sr C N N Sr C N N Sr C N N Sr C N N Sr C N N Sr C N N Sr C N", "substrate_atoms": 100, "positions_from_the_learned_potential_A": [[0.89, 4.56, 7.25], [4.71, 0.27, 7.31], [4.1, 2.51, 7.32], [7.11, 6.4, 7.45], [1.66, 2.4, 7.54], [4.95, 6.99, 7.51], [2.65, 7.5, 7.53], [-0.66, 2.12, 7.79], [-1.37, 4.48, 7.7], [2.57, 0.05, 7.86], [1.82, 5.77, 9.03], [5.63, 8.33, 9.19], [5.63, 0.94, 9.28], [4.32, 5.66, 9.23], [4.75, 3.27, 9.41], [-1.8, 7.83, 9.32], [7.13, 3.61, 9.51], [2.26, 3.37, 9.56], [-0.55, 5.78, 9.51], [8.03, 1.32, 9.62], [-0.79, 9.17, 11.11], [4.72, 7.08, 11.2], [2.24, 6.9, 11.17], [-0.53, 2.46, 11.33], [-1.62, 4.64, 11.41], [4.9, 0.01, 11.41], [7.09, 6.81, 11.46], [4.31, 2.36, 11.62], [1.83, 2.19, 11.62], [7.34, 0.05, 11.7], [-1.45, 7.97, 13.16], [7.1, 3.46, 13.23], [4.31, 5.95, 13.25], [-0.55, 5.64, 13.32], [1.82, 6.05, 13.39], [8.37, 1.42, 13.39], [2.23, 3.67, 13.46], [0.9, 8.36, 13.53], [0.9, 0.9, 13.55], [4.72, 3.6, 13.62], [4.17, 9.25, 15.09], [7.99, 4.76, 15.16], [-2.49, 7.17, 15.18], [4.06, 2.02, 15.3], [4.91, 6.94, 15.39], [1.64, 2.31, 15.39], [-0.78, 2.61, 15.48], [2.49, 6.72, 15.6], [1.82, 9.12, 15.62], [5.65, 4.64, 15.69], [8.37, 1.02, 17.17], [2.38, 3.73, 17.24], [-0.9, 5.52, 17.25], [1.04, 0.95, 17.33], [-1.82, 7.83, 17.4], [4.72, 3.21, 17.4], [0.55, 8.24, 17.46], [5.5, 7.94, 17.54], [5.99, 1.17, 17.55], [1.45, 5.92, 17.63], [5.76, 4.56, 19.1], [1.45, 2.45, 19.17], [8.77, 2.27, 19.19], [2.72, 7.07, 19.31], [4.91, 0.0, 19.4], [-1.64, 4.63, 19.4], [3.82, 2.18, 19.49], [-2.23, 6.98, 19.61], [5.09, 6.81, 19.63], [0.78, 4.7, 19.7], [5.1, 3.34, 21.19], [0.54, 8.09, 21.22], [1.05, 1.31, 21.22], [6.0, 1.0, 21.35], [8.36, 1.4, 21.36], [1.82, 6.05, 21.4], [5.5, 8.31, 21.44], [7.44, 3.73, 21.52], [4.16, 5.52, 21.54], [-1.83, 8.24, 21.58], [0.93, 4.6, 23.1], [4.72, 0.11, 23.21], [4.08, 2.52, 23.19], [7.31, 6.66, 23.27], [1.66, 2.31, 23.4], [4.87, 6.92, 23.45], [2.46, 7.23, 23.48], [9.04, 2.03, 23.56], [-1.46, 4.5, 23.62], [-0.91, 9.24, 23.69], [1.8, 5.58, 25.16], [5.67, 8.3, 25.3], [5.6, 0.85, 25.32], [4.23, 5.5, 25.16], [4.73, 3.25, 25.39], [-1.83, 7.82, 25.24], [7.12, 3.49, 25.28], [2.24, 3.24, 25.49], [-0.6, 5.88, 25.47], [7.88, 1.22, 25.38], [0.57, 7.85, 43.15], [1.29, 5.4, 42.89], [4.54, 6.51, 42.94], [5.24, 7.5, 42.69], [1.24, 5.32, 40.32], [1.91, 2.79, 40.01], [1.91, 6.27, 39.94], [2.58, 7.23, 39.56], [-1.31, 5.22, 37.38], [2.66, 7.28, 36.92], [2.66, 3.81, 36.91], [3.37, 4.71, 36.45], [2.76, 7.51, 34.31], [3.46, 4.94, 33.85], [0.19, 3.79, 33.85], [0.89, 4.69, 33.39], [0.22, 7.31, 31.17], [0.9, 4.76, 30.82], [4.18, 5.95, 30.7], [4.82, 6.89, 30.24], [1.02, 4.92, 28.2], [4.9, 6.97, 27.5], [1.66, 5.92, 27.91], [2.3, 6.88, 27.47], [3.84, 5.53, 43.15], [4.57, 3.09, 42.89], [7.81, 4.2, 42.94], [-1.31, 5.19, 42.69], [4.51, 3.0, 40.32], [5.18, 0.48, 40.01], [5.18, 3.96, 39.94], [5.86, 4.91, 39.56], [1.96, 2.91, 37.38], [5.93, 4.97, 36.92], [5.93, 1.5, 36.91], [6.64, 2.4, 36.45], [6.03, 5.2, 34.31], [6.73, 2.63, 33.85], [3.46, 1.47, 33.85], [4.17, 2.38, 33.39], [3.53, 5.0, 31.16], [4.21, 2.46, 30.83], [7.49, 3.61, 30.71], [8.16, 4.55, 30.27], [4.31, 2.56, 28.12], [-1.58, 4.67, 27.55], [5.01, 3.58, 28.09], [5.68, 4.57, 27.9], [0.57, 0.91, 43.15], [-1.98, 7.71, 42.89], [1.26, 8.83, 42.94], [5.24, 0.56, 42.69], [-2.04, 7.63, 40.32], [-1.37, 5.11, 40.01], [-1.36, 8.59, 39.94], [2.58, 0.29, 39.56], [5.23, 7.53, 37.38], [2.66, 0.34, 36.92], [-0.61, 6.12, 36.91], [0.09, 7.03, 36.45], [2.76, 0.57, 34.31], [0.19, 7.26, 33.85], [6.74, 6.1, 33.85], [-2.38, 7.0, 33.39], [0.25, 0.35, 31.17], [-2.4, 7.03, 30.77], [0.9, 8.25, 30.75], [1.57, 9.2, 30.34], [-2.3, 7.25, 28.09], [4.95, 0.08, 27.72], [-1.59, 8.23, 27.88], [-0.9, 9.17, 27.48], [7.11, 3.22, 43.15], [7.84, 0.77, 42.89], [1.26, 1.89, 42.94], [1.96, 2.88, 42.69], [7.78, 0.69, 40.32], [5.18, 7.42, 40.01], [8.45, 1.65, 39.94], [-0.69, 2.6, 39.56], [5.23, 0.59, 37.38], [-0.61, 2.65, 36.92], [5.93, 8.44, 36.91], [0.09, 0.08, 36.45], [-0.51, 2.88, 34.31], [0.19, 0.32, 33.85], [3.46, 8.41, 33.85], [7.44, 0.06, 33.39], [6.82, 2.68, 31.17], [7.44, 0.1, 30.82], [0.93, 1.29, 30.78], [1.61, 2.24, 30.4], [7.54, 0.27, 28.2], [1.73, 2.43, 27.79], [8.29, 1.22, 28.0], [9.0, 2.15, 27.61]], "relaxed_positions_A": [[0.89, 4.56, 7.25], [4.71, 0.27, 7.31], [4.1, 2.51, 7.32], [7.11, 6.4, 7.45], [1.66, 2.4, 7.54], [4.95, 6.99, 7.51], [2.65, 7.5, 7.53], [-0.66, 2.12, 7.79], [-1.37, 4.48, 7.7], [2.57, 0.05, 7.86], [1.82, 5.77, 9.03], [5.63, 8.33, 9.19], [5.63, 0.94, 9.28], [4.32, 5.66, 9.23], [4.75, 3.27, 9.41], [-1.8, 7.83, 9.32], [7.13, 3.61, 9.51], [2.26, 3.37, 9.56], [-0.55, 5.78, 9.51], [8.03, 1.32, 9.62], [-0.79, 9.17, 11.11], [4.72, 7.08, 11.2], [2.24, 6.9, 11.17], [-0.53, 2.46, 11.33], [-1.62, 4.64, 11.41], [4.9, 0.01, 11.41], [7.09, 6.81, 11.46], [4.31, 2.36, 11.62], [1.83, 2.19, 11.62], [7.34, 0.05, 11.7], [-1.45, 7.97, 13.16], [7.1, 3.46, 13.23], [4.31, 5.95, 13.25], [-0.55, 5.64, 13.32], [1.82, 6.05, 13.39], [8.37, 1.42, 13.39], [2.23, 3.67, 13.46], [0.9, 8.36, 13.53], [0.9, 0.9, 13.55], [4.72, 3.6, 13.62], [4.17, 9.25, 15.09], [7.99, 4.76, 15.16], [-2.49, 7.17, 15.18], [4.06, 2.02, 15.3], [4.91, 6.94, 15.39], [1.64, 2.31, 15.39], [-0.78, 2.61, 15.48], [2.49, 6.72, 15.6], [1.82, 9.12, 15.62], [5.65, 4.64, 15.69], [8.37, 1.02, 17.17], [2.38, 3.73, 17.24], [-0.9, 5.52, 17.25], [1.04, 0.95, 17.33], [-1.82, 7.83, 17.4], [4.72, 3.21, 17.4], [0.55, 8.24, 17.46], [5.5, 7.94, 17.54], [5.99, 1.17, 17.55], [1.45, 5.92, 17.63], [5.76, 4.56, 19.1], [1.45, 2.45, 19.17], [8.77, 2.27, 19.19], [2.72, 7.07, 19.31], [4.91, 0.0, 19.4], [-1.64, 4.63, 19.4], [3.82, 2.18, 19.49], [-2.23, 6.98, 19.61], [5.09, 6.81, 19.63], [0.78, 4.7, 19.7], [5.1, 3.34, 21.19], [0.55, 8.09, 21.25], [1.06, 1.31, 21.24], [6.0, 1.0, 21.36], [8.37, 1.41, 21.37], [1.82, 6.05, 21.41], [5.5, 8.3, 21.47], [7.45, 3.73, 21.54], [4.16, 5.52, 21.56], [-1.84, 8.23, 21.6], [0.93, 4.6, 23.13], [4.72, 0.12, 23.22], [4.09, 2.53, 23.22], [7.31, 6.66, 23.31], [1.67, 2.32, 23.42], [4.86, 6.92, 23.46], [2.46, 7.23, 23.51], [9.05, 2.04, 23.59], [-1.45, 4.49, 23.65], [-0.9, 9.25, 23.72], [1.81, 5.58, 25.18], [5.67, 8.3, 25.34], [5.61, 0.88, 25.37], [4.23, 5.52, 25.23], [4.74, 3.26, 25.43], [-1.84, 7.81, 25.28], [7.15, 3.49, 25.36], [2.25, 3.25, 25.53], [-0.6, 5.87, 25.49], [7.9, 1.22, 25.44], [0.54, 7.82, 43.13], [1.27, 5.37, 42.86], [4.51, 6.49, 42.92], [5.21, 7.48, 42.67], [1.21, 5.29, 40.3], [1.88, 2.77, 39.99], [1.89, 6.25, 39.92], [2.56, 7.2, 39.54], [-1.34, 5.19, 37.35], [2.64, 7.25, 36.89], [2.64, 3.78, 36.89], [3.34, 4.69, 36.43], [2.73, 7.48, 34.29], [3.44, 4.92, 33.83], [0.17, 3.76, 33.83], [0.87, 4.66, 33.37], [0.21, 7.31, 31.18], [0.89, 4.76, 30.81], [4.16, 5.95, 30.72], [4.81, 6.9, 30.27], [1.02, 4.91, 28.23], [4.87, 6.96, 27.48], [1.64, 5.92, 27.94], [2.27, 6.89, 27.51], [3.81, 5.51, 43.13], [4.54, 3.06, 42.86], [7.78, 4.17, 42.92], [-1.33, 5.16, 42.67], [4.48, 2.98, 40.3], [5.15, 0.45, 39.99], [5.16, 3.93, 39.92], [5.83, 4.89, 39.54], [1.93, 2.88, 37.35], [5.91, 4.94, 36.89], [5.91, 1.47, 36.89], [6.61, 2.37, 36.43], [6.01, 5.17, 34.29], [6.71, 2.6, 33.83], [3.44, 1.45, 33.83], [4.14, 2.35, 33.37], [3.52, 5.0, 31.18], [4.2, 2.47, 30.82], [7.49, 3.61, 30.74], [8.16, 4.54, 30.31], [4.31, 2.56, 28.14], [-1.59, 4.65, 27.55], [5.01, 3.59, 28.14], [5.69, 4.59, 27.98], [0.54, 0.88, 43.13], [-2.0, 7.69, 42.86], [1.24, 8.8, 42.92], [5.21, 0.54, 42.67], [-2.06, 7.61, 40.3], [-1.39, 5.08, 39.99], [-1.39, 8.56, 39.92], [2.56, 0.26, 39.54], [5.2, 7.51, 37.35], [2.64, 0.31, 36.89], [-0.64, 6.1, 36.89], [0.07, 7.0, 36.43], [2.73, 0.54, 34.29], [0.17, 7.23, 33.83], [6.71, 6.07, 33.83], [-2.4, 6.98, 33.37], [0.24, 0.34, 31.17], [-2.42, 7.02, 30.74], [0.89, 8.26, 30.77], [1.57, 9.2, 30.37], [-2.31, 7.24, 28.09], [4.94, 0.08, 27.74], [-1.6, 8.23, 27.92], [-0.91, 9.17, 27.53], [7.09, 3.19, 43.13], [7.81, 0.75, 42.86], [1.24, 1.86, 42.92], [1.94, 2.85, 42.67], [7.76, 0.66, 40.3], [5.15, 7.4, 39.99], [8.43, 1.62, 39.92], [-0.71, 2.57, 39.54], [5.2, 0.57, 37.35], [-0.64, 2.63, 36.89], [5.91, 8.41, 36.89], [0.07, 0.06, 36.43], [-0.54, 2.86, 34.29], [0.17, 0.29, 33.83], [3.44, 8.39, 33.83], [7.41, 0.04, 33.37], [6.81, 2.67, 31.18], [7.43, 0.1, 30.81], [0.93, 1.29, 30.8], [1.62, 2.25, 30.43], [7.53, 0.27, 28.2], [1.73, 2.43, 27.8], [8.3, 1.21, 28.05], [9.02, 2.13, 27.68]], "largest_force_eV_per_A": 0.058}, "run_times": ["structure search with the learned potential PET-MAD and D3 (196 atoms): 736 s on 16 vCPUs (AMD EPYC).", "r²SCAN+rVV10 potentials and edges of a bulk crystal in our DFT code, 2 runs (4 to 40 atoms): 8 to 14 s each on 16 vCPUs (AMD EPYC).", "HSE06 band edges of a bulk crystal in our DFT code (40 atoms): 18 s on 60 vCPUs (AMD EPYC).", "HSE06 band edges of a bulk crystal in our DFT code (4 atoms): 6 s on 16 vCPUs (AMD EPYC).", "r²SCAN+rVV10 relaxation of a slab in our DFT code, 5 runs (96 to 196 atoms): 90 to 670 s each on 16 vCPUs (AMD EPYC, Intel Xeon).", "r²SCAN+rVV10 single point of a slab in our DFT code, 5 runs (96 to 196 atoms): 27 to 120 s each on 16 vCPUs (Intel Xeon)."]}